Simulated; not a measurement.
{"reaction": "Ru(Me-amd)2(CO)2 + SiHCl3 → Ru(Me-amd)(SiCl3)(CO)2 + HMe-amd", "what": "Silylation in the gas: the SiCl3 of SiHCl3 takes the place of Me-amd on Ru, and that leaves with its H.", "abbreviations": {"HMe-amd": "N,N'-dimethylacetamidine, C4H10N2", "Me-amd": "N,N'-dimethylacetamidinate, C4H9N2"}, "about": "One reaction of two uncharged molecules in the gas. The first is a precursor for atomic layer or chemical vapour deposition, a fragment of one or the product of its earlier exchanges, and the other a co-reactant, etchant, by-product or radical that it may meet. Such reactions run where doses overlap, and are only analogues of those on a surface. The reaction was listed by rule, so the same pair may react faster in another way, and its molecules may never have been made. Each is taken as a monomer, though some, such as BH3 and many of Al's, dimerise. Formulas show which atoms are joined, and no multiple bonds.", "method": {"program": "PySCF 2.15.1, in Gaussian basis sets with density fitting. Elements beyond Kr have scalar-relativistic core potentials, and lighter ones no relativity.", "search": "The learned potential OrbMol-v2 searched each molecule's shapes, conformers and spins. It sought the path from random guesses with the bonds half made, and by drawing the free molecules together, and followed each saddle down on both sides. Isomers of one complex are taken to interconvert freely.", "structures": "The lowest few forms of each molecule and the lowest path's saddles were relaxed in ωB97X-D3(BJ), in def2-TZVP with def2-SVP on C and H. So were that path's intermediates, and the reactants' complex and the deepest one where the potential binds them by over 34 kJ/mol, in one whole spin. That functional also gave the harmonic vibrations (by finite differences), the dipoles, the Mayer bond orders and the Hirshfeld charges, whose free atoms are spherical, spin-restricted Hartree–Fock ones.", "energies": "Single points on those structures in def2-TZVPD, with no counterpoise correction. ωB97M-V is the main method, and each molecule has the spin that is lowest in it. Open shells are unrestricted, and so is a singlet saddle, pair's complex or molecule with a partly filled d shell, where ωB97X-D3(BJ) finds that lower. Those states were tested for stability only in that functional, from which the others start. The d⁰ molecules of Cr, Ru and Os were tested too, unless a doubt says otherwise, but are taken as open shells only where all four functionals prefer that by 8 kJ/mol or more, since exact exchange favours it. Other singlet molecules are restricted and untested. r²SCAN has no exact exchange, and usually puts barriers too low. Spin–orbit coupling is left out, but for the levels of free O, OH and halogen atoms, which are from separate first-order PBE0 runs in our DFT code.", "thermal_terms": "Ideal gases at 1 bar, of rigid rotors with unscaled harmonic vibrations, each in one conformer. The entropy of modes under about 100 cm⁻¹ is damped by Grimme's formula. All the methods share these terms.", "rates": "Transition-state theory from the free reactants over each saddle, with Eckart's tunnelling. That is in series with their meeting, as hard spheres 5 Å across, and with the products' parting, by detailed balance with such a meeting (or for a single product, with its falling apart at kT/h). They're forward rates, in the limit of high pressure, with any complex in a steady state. An error of 10 kJ/mol changes one eightfold at 300 °C. The shared entropies' error can be tenfold too, and isn't in the spread."}, "known_errors": ["Against measurements on small molecules, ωB97M-V missed three of our five marks. Its reaction enthalpies are off by 7 kJ/mol on average (8%) in 27 cases with no transition metal, which passed, and by 20 (24%) in 14 with one, which missed. Its 16 rates of abstraction are off threefold on average, which passed. Its 12 other rates are off twentyfold, and their changes between like cases by 106%, which missed. The worst are its only two of transition metals: Ti(NMe2)4 with NH3 is ten million times too slow, for no known reason, and Fe(CO)4 with H2, which changes spin, 20,000 times too fast. Its 20 activation energies are off by 7 kJ/mol (42%), which missed. In that order CCSD(T), which lacks that Ti case, is off by 6%, 16%, elevenfold, eightfold and 21%. Four more cases have no calculated rate. Nearly all the rates are of silanes and germanes, and none is of Mo, W, Ru, Rh or Ir, nor of an exchange between centres, a silylation, an addition to an oxo or a transfer of O.", "In 47 random cases with a rate, most of them small, a separate search from other random starts gave one over ten times higher in 1 (2%), by 300,000 times, and over ten times lower in 2.", "DFT refines only the potential's lowest saddle for a stage, unless that fails. "], "molecules": {"Ru(Me-amd)2(CO)2": {"spin": "singlet", "reacting_bonds": ["Ru–N 2.09 Å, order 0.52; summed over that group's 2 donor atoms, 1.02"], "charges_e": ["Ru +0.42"], "dipole_D": 4.55, "symmetry_number": 2}, "SiHCl3": {"spin": "singlet", "reacting_bonds": ["H–Si 1.47 Å, order 0.94"], "dipole_D": 0.83, "symmetry_number": 3}, "Ru(Me-amd)(SiCl3)(CO)2": {"spin": "singlet", "reacting_bonds": ["Ru–Si 2.24 Å, order 1.13"], "charges_e": ["Ru +0.31"], "dipole_D": 5.07, "symmetry_number": 1}, "HMe-amd": {"spin": "singlet", "reacting_bonds": ["H–N 1.00 Å, order 0.97"], "dipole_D": 2.53, "symmetry_number": 1}}, "reaction_enthalpy_at_298_K_kJ_mol": {"ωB97M-V": -34.7, "PW6B95-D3(BJ)": -36.3, "PBE0-D3(BJ)": -39.5, "r²SCAN-D4": -29.5, "range": "10.0 kJ/mol, 29% of their mean size", "signs": "agree"}, "of_which_zero_point_kJ_mol": 8.4, "reaction_entropy_at_298_K_J_mol_K": 14.5, "ωB97M-V_reaction_free_energy_at_1_bar_kJ_mol": {"100 °C": -41.0, "200 °C": -43.9, "300 °C": -47.0, "400 °C": -50.4}, "paths": [{"whole_spin": "singlet", "tries": 208, "path": "The lowest that one search found. A lower one may exist.", "another_search": "Those tries were in two searches, of which the other gave a path that DFT didn't confirm whole.", "stages": [{"imaginary_mode_cm-1": "1286i", "enthalpy_over_the_free_reactants_at_298_K_kJ_mol": {"ωB97M-V": 55.5, "PW6B95-D3(BJ)": 51.9, "PBE0-D3(BJ)": 37.5, "r²SCAN-D4": 44.9, "range": "18.0 kJ/mol, 38% of their mean size", "signs": "agree"}, "of_which_zero_point_kJ_mol": -2.1, "entropy_at_298_K_J_mol_K": -184.3, "parting": ["Ru–N 2.11 Å, order 0.43; summed over that group's 2 donor atoms, 0.84", "H–Si 1.84 Å, order 0.75"], "forming": ["Ru–Si 4.53 Å, order 0.00", "H–N 1.31 Å, order 0.27"], "charge_on_the_first_reactants_atoms_e": 0.34, "structure_Å": "Ru 0.00 0.00 0.00; C -0.99 2.16 2.31; H -0.23 2.94 2.14; H -1.91 2.47 1.79; H -1.22 2.13 3.39; N -0.53 0.89 1.82; C -0.29 -0.21 2.52; C -0.54 -0.37 4.00; H 0.28 0.09 4.57; H -0.61 -1.43 4.27; H -1.48 0.11 4.29; N 0.22 -1.13 1.72; C 0.39 -2.53 2.02; H 1.16 -2.95 1.34; H 0.74 -2.69 3.05; H -0.54 -3.11 1.88; C -2.71 -1.67 -0.70; H -3.80 -1.58 -0.82; H -2.28 -2.08 -1.63; H -2.53 -2.39 0.11; N -2.09 -0.41 -0.32; C -2.20 0.67 -1.20; C -3.50 0.99 -1.88; H -3.48 1.96 -2.39; H -3.73 0.21 -2.63; H -4.31 0.97 -1.14; N -1.08 1.30 -1.25; C -0.80 2.54 -1.94; H -1.68 2.95 -2.46; H -0.45 3.29 -1.21; H 0.00 2.38 -2.67; C 1.73 0.71 0.15; O 2.77 1.16 0.24; C 0.52 -1.17 -1.38; O 0.85 -1.92 -2.18; Cl -5.94 -0.52 1.45; Si -3.98 -0.31 2.15; H -2.77 -0.14 0.77; Cl -4.17 1.10 3.68; Cl -3.63 -2.10 3.19"}, {"imaginary_mode_cm-1": "184i", "enthalpy_over_the_free_reactants_at_298_K_kJ_mol": {"ωB97M-V": 103.8, "PW6B95-D3(BJ)": 105.5, "PBE0-D3(BJ)": 113.2, "r²SCAN-D4": 126.1, "range": "22.3 kJ/mol, 20% of their mean size", "signs": "agree"}, "of_which_zero_point_kJ_mol": 15.9, "entropy_at_298_K_J_mol_K": -202.9, "parting": ["Ru–N 2.24 Å, order 0.39; summed over that group's 2 donor atoms, 0.41", "H–Si 3.05 Å, order 0.00"], "forming": ["Ru–Si 3.09 Å, order 0.25", "H–N 1.02 Å, order 0.89"], "other_bonds_between_the_two": ["Ru–Cl 2.88 Å, order 0.27"], "charge_on_the_first_reactants_atoms_e": 0.38, "structure_Å": "Ru 0.00 0.00 0.00; C 0.50 1.37 -3.09; H 0.33 0.67 -3.93; H 1.29 2.08 -3.39; H -0.42 1.94 -2.94; N 0.83 0.68 -1.86; C 1.97 0.06 -1.61; C 3.14 -0.07 -2.54; H 3.21 -1.11 -2.88; H 3.03 0.58 -3.41; H 4.08 0.18 -2.02; N 1.91 -0.48 -0.40; C 2.93 -1.21 0.30; H 3.42 -0.58 1.07; H 3.70 -1.58 -0.39; H 2.49 -2.08 0.81; C -0.70 -1.78 -2.51; H 0.31 -1.66 -2.90; H -1.31 -0.92 -2.77; H -1.13 -2.70 -2.93; N -0.65 -1.88 -1.03; C 0.07 -3.03 -0.56; C -0.42 -3.62 0.73; H -1.32 -3.12 1.11; H 0.36 -3.58 1.51; H -0.67 -4.69 0.57; N 1.03 -3.46 -1.26; C 1.77 -4.62 -0.78; H 2.62 -4.82 -1.46; H 1.14 -5.52 -0.76; H 2.18 -4.47 0.23; C -0.19 -0.70 1.74; O -0.17 -1.10 2.81; C 0.49 1.65 0.73; O 0.81 2.66 1.15; Cl -3.70 -1.65 0.32; Si -2.94 0.30 0.89; H -1.61 -1.94 -0.69; Cl -4.75 1.32 1.18; Cl -2.45 0.99 -1.14"}], "lowest_complexes_found": [{"what": "the products' complex", "enthalpy_over_the_free_reactants_at_298_K_kJ_mol": {"ωB97M-V": -158.7, "PW6B95-D3(BJ)": -150.7, "PBE0-D3(BJ)": -158.0, "r²SCAN-D4": -144.6, "range": "14.1 kJ/mol, 9% of their mean size", "signs": "agree"}, "entropy_at_298_K_J_mol_K": -197.5, "parting": ["Ru–N 2.16 Å, order 0.41", "H–Si 3.01 Å, order 0.00"], "forming": ["Ru–Si 2.32 Å, order 0.99", "H–N 1.01 Å, order 0.93"], "charge_on_the_first_reactants_atoms_e": 0.2}, {"what": "the reactants' complex", "enthalpy_over_the_free_reactants_at_298_K_kJ_mol": {"ωB97M-V": -33.1, "PW6B95-D3(BJ)": -26.8, "PBE0-D3(BJ)": -21.9, "r²SCAN-D4": -8.4, "range": "24.7 kJ/mol, 110% of their mean size", "signs": "agree"}, "entropy_at_298_K_J_mol_K": -242.0, "parting": ["Ru–N 2.08 Å, order 0.48; summed over that group's 2 donor atoms, 0.92", "H–Si 1.49 Å, order 0.87"], "forming": ["Ru–Si 3.19 Å, order 0.03", "H–N 2.40 Å, order 0.00"], "other_bonds_between_the_two": ["N–Si 2.08 Å, order 0.52", "C–Cl 2.84 Å, order 0.12", "N–Si 2.06 Å, order 0.51"], "charge_on_the_first_reactants_atoms_e": 0.54}, {"what": "an intermediate that of the reacting bonds has only the old Ru–N and the new H–N", "enthalpy_over_the_free_reactants_at_298_K_kJ_mol": {"ωB97M-V": 47.6, "PW6B95-D3(BJ)": 59.0, "PBE0-D3(BJ)": 66.3, "r²SCAN-D4": 86.7, "range": "39.1 kJ/mol, 60% of their mean size", "signs": "agree"}, "entropy_at_298_K_J_mol_K": -188.7, "parting": ["Ru–N 2.24 Å, order 0.38; summed over that group's 2 donor atoms, 0.40", "H–Si 3.42 Å, order 0.00"], "forming": ["Ru–Si 3.74 Å, order 0.03", "H–N 1.02 Å, order 0.89"], "other_bonds_between_the_two": ["Ru–Cl 2.42 Å, order 0.61"], "charge_on_the_first_reactants_atoms_e": 0.35}]}], "rates": {"caution": "Some of these results are doubtful; see the notes after them.", "°C": [100, 200, 300, 400], "log10_rate_constant_cm3_per_molecule_and_s": {"ωB97M-V": [-31.5, -28.3, -26.1, -24.6], "PW6B95-D3(BJ)": [-31.8, -28.5, -26.3, -24.7], "PBE0-D3(BJ)": [-32.9, -29.3, -27.0, -25.3], "r²SCAN-D4": [-34.7, -30.7, -28.1, -26.3], "range": [3.2, 2.4, 2.0, 1.7]}, "ωB97M-V_log10_chance_per_collision": [-21.9, -18.7, -16.5, -15.0], "ωB97M-V_limited_at_300_°C_by": "a saddle", "ωB97M-V_tunnelling_factor_at_the_highest_saddle": [1.0, 1.0, 1.0, 1.0], "notes_on_the_results": {"caution": ["The other search's path has no rate, and may lie lower, so the real rate may be far higher than the one given."]}}, "doubts": ["Some of these results are doubtful; see the notes after them."], "notes_on_the_results": {"doubts": ["The other search's path has no rate, and may lie lower, so the real rate may be far higher than the one given."]}, "run_times": ["search over shapes, conformers and spins, with the learned potential OrbMol-v2 (35 atoms): 506 s on 16 vCPUs (AMD EPYC).", "ωB97X-D3(BJ) relaxations and vibrations, and single points in four functionals, in PySCF, 2 runs (24 to 35 atoms): 4,014 to 7,007 s each on 32 vCPUs (AMD EPYC).", "search over shapes, conformers and spins, with the learned potential OrbMol-v2, 3 runs (5 to 24 atoms): 15 to 234 s each on 4 vCPUs (AMD EPYC).", "ωB97X-D3(BJ) relaxations and vibrations, and single points in four functionals, in PySCF, 2 runs (5 to 16 atoms): 83 to 518 s each on 8 vCPUs (Intel Xeon).", "search for a reaction's path, with the learned potential OrbMol-v2, 2 runs (40 atoms): 2,835 to 5,119 s each on 16 vCPUs (AMD EPYC).", "ωB97X-D3(BJ) saddle search and vibrations, and single points in four functionals, in PySCF, 2 runs (40 atoms): 12,602 to 22,603 s each on 32 vCPUs (Intel Xeon).", "ωB97X-D3(BJ) relaxation of a complex, its vibrations, and single points in four functionals, in PySCF, 5 runs (40 atoms): 17,917 to 26,807 s each on 32 vCPUs (AMD EPYC, Intel Xeon).", "a saddle search in PySCF, with no result as it passed its time limit: 60,004 s on 32 vCPUs (Intel Xeon).", "a saddle search in PySCF, with no result as it passed its time limit: 60,004 s on 60 vCPUs (AMD EPYC)."]}